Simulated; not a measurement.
{"property": "how strain changes a point defect's energies", "host": "diamond", "formula": "C", "defect": "vanadium on a site of C", "symbol": "V_C", "method": "Plane-wave PAW DFT, in a supercell of 256 sites with one k-point away from Γ, Gaussian smearing of 0.01 eV and no symmetry, at 0 K and without vibrations, dispersion or spin–orbit coupling. Each charge starts from its own lowest site, structure and spin, which a search of many sites, rebonded shapes and random moves had found in r²SCAN and HSE06, without strain. HSE06 relaxed the atoms to 0.005 eV/Å without strain, and to 0.01 at each strain of the series. DD-r²SCAN and r²SCAN each moved the atoms again, without strain. Each method has its own lattice and elastic constants, and its cutoff's middle is 390 eV in HSE06, 450 eV in DD-r²SCAN and 450 eV in r²SCAN. DD-r²SCAN is a dielectric-dependent global hybrid on r²SCAN, whose 17.3% of exact exchange is the inverse of r²SCAN's optical permittivity. G₀W₀ gives only the slope of the host's gap, on r²SCAN's orbitals and lattice and among 6×6×6 k-points. Each relaxed cell was searched for lower electronic states, with an open shell's net spin held. A strained one starts from the unstrained structure and magnetic order, so another form may come lower under strain. Dipoles come from the stress less the perfect supercell's, averaged over the defect's own symmetry. Charged formation energies have Kumagai and Oba's correction, with r²SCAN's static permittivity and its slope in the strain. Their dipoles take the band edge's own slope, in place of the program's estimated offset.", "known_error": "Against measurements, and as a share of their mean size, HSE06 missed the volumes of 12 dopants in Si, Ge, GaAs and diamond by 20% on average, the pressure shifts of 16 levels in Si, Ge, GaAs and InP by 19%, and the traceless dipoles of 6 defects in Si and diamond by 26%, with every clear sign right. Most of those levels' shifts are largely the band's own. No other host was checked, and so no oxide or nitride.", "definitions": "Strain and stress are positive in tension. The conventional cell's a lies along x and its b in the plane of x and y, and tensors are listed as xx, yy, zz, yz, xz and xy. The elastic dipole is minus the formation energy's slope in the strain, with the atoms' chemical potentials fixed. The relaxation volume is that energy's slope in the pressure, where 1 Å³ is 6.24 meV/GPa. It's the crystal's change of volume at a fixed number of sites. An atom's listed neighbours are only its nearest, and may leave out bonds that are over about a tenth longer. A charged defect's values depend on where its electrons go, and have the Fermi level tied to the valence band's top unless they name the conduction band. Where a strain splits either edge, dipoles and slopes take its mean, while the series takes the highest valence state and the lowest conduction one. Under biaxial strain the crystal is a film on the named plane with a free face, and under uniaxial stress a bar along the named direction with free sides, both by linear elasticity. Slopes are for the printed orientation under each equivalent plane or direction. The series takes at each sign the one that lowers the energy most, as if the defect could turn. Each charge is oriented and turned by itself, so the difference of two charges' printed slopes needn't be a level's.", "notes": [], "host_crystal": {"space_group": "Fd-3m", "a_b_c_Å": {"HSE06": [3.545, 3.545, 3.545], "DD-r²SCAN": [3.546, 3.546, 3.546], "r²SCAN": [3.56, 3.56, 3.56]}, "volume_per_atom_Å3": {"HSE06": 5.57, "DD-r²SCAN": 5.57, "r²SCAN": 5.64}, "bulk_modulus_GPa": {"HSE06": 471, "DD-r²SCAN": 471, "r²SCAN": 451}, "elastic_constants_in_HSE06_GPa": {"C11": 1138, "C12": 137, "C44": 609}, "band_gap_eV": {"HSE06": 5.33, "DD-r²SCAN": 5.62, "r²SCAN": 4.36}, "gap_under_pressure_meV_per_GPa": {"HSE06": 5.3, "DD-r²SCAN": 5.4, "r²SCAN": 5.1, "G₀W₀": 6.2}, "dipole_to_add_per_unit_charge_for_the_conduction_band_in_HSE06_eV": [2.5, 2.5, 2.5, 0.0, 0.0, 0.0]}, "states": [{"charge": 1, "net_spin_μB": 0, "structure_in_HSE06": {"point_group_within_0.04_Å": "3m", "in_words": "One V has 3 C at 1.75 Å, 4 C at 2.06 to 2.14 Å and 3 C at 2.50 Å, and lies 0.54 Å from a site of C, which in the perfect crystal has 4 neighbours at a mean 1.53 Å. The host's other largest moves are C by 0.30 Å, C by 0.30 Å and C by 0.30 Å.", "nearest_atoms_Å": ["V 0.00 0.00 0.00", "C -0.70 0.70 -1.44", "C 1.44 0.70 0.70", "C -0.70 -1.44 0.70", "C 1.19 -1.19 -1.19", "C -1.49 -0.34 1.49", "C -1.49 1.49 -0.34", "C 0.34 1.49 1.49", "C -2.37 0.57 0.57", "C -0.57 0.57 2.37", "C -0.57 2.37 0.57"]}, "Bader_charges_and_volumes_in_HSE06": "V +1.50 e and 6.7 Å³", "elastic_dipole_eV": {"HSE06": [27.7, 27.7, 27.7, -9.5, 9.5, 9.5], "DD-r²SCAN": [28.1, 28.1, 28.1, -9.6, 9.6, 9.6], "r²SCAN": [27.7, 27.7, 27.7, -9.4, 9.4, 9.4]}, "relaxation_volume_Å3": {"HSE06": 9.4, "DD-r²SCAN": 9.6, "r²SCAN": 9.8}, "relaxation_volume_with_the_Fermi_level_at_the_conduction_band_Å3": {"HSE06": 10.3, "DD-r²SCAN": 10.4, "r²SCAN": 10.7}, "slopes_of_the_formation_energy": {"meV_per_%_of_biaxial_strain": {"(0 0 1), (0 1 0), (1 0 0)": {"HSE06": -488, "DD-r²SCAN": -501, "r²SCAN": -495}}, "meV_per_%_of_strain_under_uniaxial_stress": {"[1 1 0], [1 0 1], [0 1 -1]": {"HSE06": -338, "DD-r²SCAN": -345, "r²SCAN": -339}, "[1 -1 0], [1 0 -1], [0 1 1]": {"HSE06": -146, "DD-r²SCAN": -151, "r²SCAN": -149}}}}, {"charge": 0, "net_spin_μB": 1, "structure_in_HSE06": {"point_group_within_0.04_Å": "-42m", "in_words": "One V has 4 C at 1.80 Å, and lies on a site of C, which in the perfect crystal has 4 neighbours at a mean 1.53 Å. The largest moments, in μB, are 0.84 on V.", "nearest_atoms_Å": ["V 0.00 0.00 0.00", "C -1.03 1.05 -1.03", "C 1.03 1.05 1.03", "C -1.03 -1.05 1.03", "C 1.03 -1.05 -1.03"]}, "Bader_charges_and_volumes_in_HSE06": "V +1.47 e and 7.1 Å³", "elastic_dipole_eV": {"HSE06": [29.4, 36.2, 29.4, 0.0, 0.0, 0.0], "DD-r²SCAN": [29.6, 36.6, 29.6, 0.0, 0.0, 0.0], "r²SCAN": [28.7, 35.7, 28.7, 0.0, 0.0, 0.0]}, "relaxation_volume_Å3": {"HSE06": 10.8, "DD-r²SCAN": 10.9, "r²SCAN": 11.0}, "slopes_of_the_formation_energy": {"meV_per_%_of_biaxial_strain": {"(0 0 1), (1 0 0)": {"HSE06": -585, "DD-r²SCAN": -596, "r²SCAN": -582}, "(0 1 0)": {"HSE06": -501, "DD-r²SCAN": -511, "r²SCAN": -496}}, "meV_per_%_of_strain_under_uniaxial_stress": {"[1 1 0], [1 -1 0], [0 1 1], [0 1 -1]": {"HSE06": -290, "DD-r²SCAN": -295, "r²SCAN": -287}, "[1 0 -1], [1 0 1]": {"HSE06": -248, "DD-r²SCAN": -253, "r²SCAN": -245}}}}, {"charge": -1, "net_spin_μB": 2, "structure_in_HSE06": {"point_group_within_0.04_Å": "-43m", "in_words": "One V has 4 C at 1.81 Å, and lies on a site of C, which in the perfect crystal has 4 neighbours at a mean 1.53 Å. The largest moments, in μB, are 1.58 on V.", "nearest_atoms_Å": ["V 0.00 0.00 0.00", "C 1.05 -1.05 -1.05", "C -1.05 1.05 -1.05", "C -1.05 -1.05 1.05", "C 1.05 1.05 1.05"]}, "Bader_charges_and_volumes_in_HSE06": "V +1.29 e and 7.4 Å³", "elastic_dipole_eV": {"HSE06": [33.1, 33.1, 33.1, 0.0, 0.0, 0.0], "DD-r²SCAN": [33.4, 33.4, 33.4, 0.0, 0.0, 0.0], "r²SCAN": [32.2, 32.2, 32.2, 0.0, 0.0, 0.0]}, "relaxation_volume_Å3": {"HSE06": 11.3, "DD-r²SCAN": 11.4, "r²SCAN": 11.4}, "relaxation_volume_with_the_Fermi_level_at_the_conduction_band_Å3": {"HSE06": 10.4, "DD-r²SCAN": 10.5, "r²SCAN": 10.6}, "slopes_of_the_formation_energy": {"meV_per_%_of_biaxial_strain": {"(0 0 1), (0 1 0), (1 0 0)": {"HSE06": -583, "DD-r²SCAN": -594, "r²SCAN": -575}}, "meV_per_%_of_strain_under_uniaxial_stress": {"[1 1 0], [1 -1 0], [1 0 -1], [0 1 1], [1 0 1], [0 1 -1]": {"HSE06": -289, "DD-r²SCAN": -294, "r²SCAN": -284}}}}], "levels": [{"transition": "(+1/0)", "above_the_valence_band_eV": {"HSE06": 1.36, "DD-r²SCAN": 1.42, "r²SCAN": 0.97}, "growth_of_its_distance_from_the_valence_band_meV_per_GPa": {"HSE06": 8, "DD-r²SCAN": 8, "r²SCAN": 7}, "growth_of_its_distance_from_the_conduction_band_meV_per_GPa": {"HSE06": -3, "DD-r²SCAN": -3, "r²SCAN": -2}}, {"transition": "(0/-1)", "above_the_valence_band_eV": {"HSE06": 3.02, "DD-r²SCAN": 3.07, "r²SCAN": 2.51}, "growth_of_its_distance_from_the_valence_band_meV_per_GPa": {"HSE06": 3, "DD-r²SCAN": 3, "r²SCAN": 3}, "growth_of_its_distance_from_the_conduction_band_meV_per_GPa": {"HSE06": 2, "DD-r²SCAN": 2, "r²SCAN": 2}}], "agreement_of_the_methods": "Each of the defect's volumes and slopes has 3 methods. Of the 15 that aren't close to zero, they agree on every sign, and their range is a median 3% of the largest size. They agree on the order of the charges' volumes.", "series_in_HSE06": {"hydrostatic_pressure": {"volume_change_%": [-1.5, 0.0, 1.5], "pressure_GPa": [7.27, 0.0, -6.85], "band_gap_eV": [5.365, 5.327, 5.29], "charge_+1": {"change_in_formation_energy_meV": [420, 0, -411], "the_same_at_the_conduction_band_meV": [458, 0, -448], "mean_distance_from_V_to_its_3_nearest_C_Å": [1.74, 1.747, 1.754]}, "charge_0": {"change_in_formation_energy_meV": [480, 0, -470], "mean_distance_from_V_to_its_4_nearest_C_Å": [1.792, 1.799, 1.807]}, "charge_-1": {"change_in_formation_energy_meV": [502, 0, -493], "mean_distance_from_V_to_its_4_nearest_C_Å": [1.804, 1.812, 1.819]}, "(+1/0)_above_the_valence_band_eV": [1.415, 1.355, 1.296], "(0/-1)_above_the_valence_band_eV": [3.044, 3.022, 2.999]}, "biaxial_strain_on_(0 0 1)_unless_another_is_named": {"strain_%": [-2.0, -1.0, 0.0, 1.0, 2.0], "stress_GPa": [-26.75, -12.89, 0.0, 11.97, 23.08], "volume_change_per_unit_strain": 1.76, "band_gap_eV": [5.068, 5.2, 5.327, 4.951, 4.59], "rise_of_the_valence_top_beyond_its_mean_slope_meV": [146, 69, 0, 130, 254], "what_spin–orbit_coupling_would_add_to_that_rise_meV": [0, 0, 0, -5, -5], "charge_+1": {"change_in_formation_energy_meV": [1116, 556, 0, -359, -725], "the_same_at_the_conduction_band_meV": [857, 429, 0, -735, -1462], "mean_distance_from_V_to_its_3_nearest_C_Å": [1.731, 1.739, 1.747, 1.755, 1.764]}, "charge_0": {"plane": ["(0 1 0)", "(0 1 0)", null, "(0 0 1)", "(0 0 1)"], "change_in_formation_energy_meV": [959, 491, 0, -594, -1194], "mean_distance_from_V_to_its_4_nearest_C_Å": [1.781, 1.79, 1.799, 1.808, 1.817]}, "charge_-1": {"change_in_formation_energy_meV": [1013, 512, 0, -715, -1426], "mean_distance_from_V_to_its_4_nearest_C_Å": [1.794, 1.803, 1.812, 1.821, 1.83]}, "(+1/0)_above_the_valence_band_eV": [1.198, 1.291, 1.355, 1.12, 0.886], "(0/-1)_above_the_valence_band_eV": [3.076, 3.043, 3.022, 2.901, 2.79]}, "uniaxial_stress_along_[1 1 0]_unless_another_is_named": {"strain_%": [-1.0, 0.0, 1.0], "stress_GPa": [-12.67, 0.0, 11.93], "volume_change_per_unit_strain": 0.87, "band_gap_eV": [5.246, 5.327, 5.129], "rise_of_the_valence_top_beyond_its_mean_slope_meV": [52, 0, 63], "what_spin–orbit_coupling_would_add_to_that_rise_meV": [-4, 0, -4], "charge_+1": {"direction": ["[1 -1 0]", null, "[1 1 0]"], "change_in_formation_energy_meV": [192, 0, -274], "the_same_at_the_conduction_band_meV": [111, 0, -472], "mean_distance_from_V_to_its_3_nearest_C_Å": [1.745, 1.747, 1.754]}, "charge_0": {"direction": ["[1 0 -1]", null, "[1 1 0]"], "change_in_formation_energy_meV": [228, 0, -298], "mean_distance_from_V_to_its_4_nearest_C_Å": [1.795, 1.799, 1.804]}, "charge_-1": {"change_in_formation_energy_meV": [231, 0, -357], "mean_distance_from_V_to_its_4_nearest_C_Å": [1.807, 1.812, 1.816]}, "(+1/0)_above_the_valence_band_eV": [1.391, 1.355, 1.331], "(0/-1)_above_the_valence_band_eV": [3.025, 3.022, 2.963]}}, "run_times": ["HSE06 relaxation and search for lower states of the perfect supercell, in the DFT code (256 atoms): 571 s on 8 vCPUs (AMD EPYC).", "HSE06 relaxation and search for lower states, in the DFT code, 3 runs (256 atoms): 24 to 39 s each on one H100.", "HSE06 relaxations and searches for lower states under strain of the perfect supercell, in the DFT code, 3 runs (256 atoms): 35 to 52 s each on one H200.", "HSE06 relaxations and searches for lower states under strain of the perfect supercell, in the DFT code, 3 runs (256 atoms): 32 to 60 s each on one H100.", "HSE06 relaxations and searches for lower states under strain, in the DFT code, 3 runs (256 atoms): 134 to 244 s each on one H100.", "DD-r²SCAN relaxation and search for lower states of the perfect supercell, in the DFT code (256 atoms): 37 s on one H200.", "DD-r²SCAN relaxation and search for lower states, in the DFT code, 3 runs (256 atoms): 35 to 67 s each on one H100.", "r²SCAN relaxation and search for lower states of the perfect supercell, in the DFT code (256 atoms): 114 s on 8 vCPUs (AMD EPYC).", "r²SCAN relaxation and search for lower states, in the DFT code, 3 runs (256 atoms): 339 to 1,085 s each on 8 vCPUs (AMD EPYC, Intel Xeon)."]}